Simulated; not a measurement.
{"property": "segregation of a dopant, solute or vacancy to a planar fault", "host": "MoSi2", "host_structure": "C11b", "fault": "stacking fault on (1 1 0), with a shift of 1/4[1 -1 1]", "guest": "Ga on a site of Si", "series": ["Guests on sites of Si at the stacking fault on (1 1 0), with a shift of 1/4[1 -1 1] in C11b MoSi2"], "definition": "A segregation energy is that of the cell with the guest at a site, less that with it at the reference, 12.4 Å from the fault's middle. A negative one means that the fault binds the guest.", "method": "r²SCAN, with plane waves and PAW, in a fixed periodic cell of 132 sites, in which the faults lie 25 Å apart and the guest 9.0 Å from its images. The learned potential PET-MAD, which knows no charge, relaxed 15 starts, with the guest or its neighbours pushed off each site. r²SCAN relaxed every atom, from each ideal site, keeping each start's symmetry. The plane waves faded out smoothly about a cutoff of 450 eV, with Gaussian smearing of 0.2 eV, and energies are taken to zero width. It was relaxed on 3×3×1 k-points, and its energy is on 8×8×2. The DFT code's search for lower electronic states ran on each final structure, on the coarser mesh, and included magnetic ones. PBEsol and RPBE repeated the main sites as single points on r²SCAN's structures, at 300 and 300 eV. The structures were scaled by 0.998 for PBEsol and 1.010 for RPBE, which brings the pure host to that functional's own volume. There is no spin–orbit coupling, and no vibration or temperature. Neighbours are listed out to 3.14 Å, or to 1.22 times the nearest one's distance if that is more.", "known_errors": "These segregation energies haven't been checked against measurements. Wider or longer cells, or denser k-meshes, moved the energies of ten substitutional solutes in nonmagnetic elemental metals by 0.005 eV (5%) on average, and at most by 0.02. Larger cells weren't tried in compounds. A search with three times the starts and no symmetry changed one of 13 cases drawn at random, none of them an interstitial, by over 0.01 eV. That was Ni in TiN, by 0.06, which can leave its site in several directions. A metal's expansion is an estimate, corrected by the finer mesh's stress and a guessed stiffness, and can differ by 0.05 Å from its relaxed structure's.", "segregation_energy_on_the_site_nearest_the_fault's_middle_eV": {"r2SCAN": -0.099, "PBEsol": -0.101, "RPBE": -0.089}, "agreement": "The methods agree on the sign. They span 0.012, or 12% of their mean size.", "sites": [{"height_ang": -1.11, "segregation_energy_eV": {"r2SCAN": -0.099, "PBEsol": -0.101, "RPBE": -0.089}, "r2SCAN": {"without_the_guest": {"neighbours_ang": "1 Si at 2.566, 1 Mo at 2.573, 1 Si at 2.577, 2 Mo at 2.596, 1 Si at 2.603, 1 Mo at 2.606, 2 Si at 2.627, 1 Mo at 2.630", "bader_charge_e": -0.08}, "neighbours_ang": "1 Si at 2.575, 1 Si at 2.584, 1 Si at 2.601, 1 Mo at 2.622, 2 Si at 2.628, 2 Mo at 2.635, 1 Mo at 2.645, 1 Mo at 2.679", "move_off_the_site_ang": 0.01, "bader_charge_e": 0.14, "segregation_on_the_coarser_mesh_eV": -0.103}}, {"height_ang": -3.36, "segregation_energy_eV": {"r2SCAN": -0.017, "PBEsol": -0.022, "RPBE": -0.016}, "r2SCAN": {"without_the_guest": {"neighbours_ang": "1 Si at 2.572, 2 Mo at 2.595, 1 Mo at 2.601, 1 Si at 2.603, 1 Mo at 2.607, 1 Mo at 2.623, 1 Si at 2.624, 1 Si at 2.629, 1 Si at 2.635", "bader_charge_e": -0.08}, "neighbours_ang": "1 Si at 2.579, 1 Si at 2.597, 2 Si at 2.618, 1 Si at 2.630, 1 Mo at 2.636, 3 Mo at 2.656, 1 Mo at 2.659", "move_off_the_site_ang": 0.03, "bader_charge_e": 0.13, "segregation_on_the_coarser_mesh_eV": -0.016}}, {"height_ang": -5.62, "segregation_energy_eV": {"r2SCAN": -0.036}, "r2SCAN": {"without_the_guest": {"neighbours_ang": "1 Si at 2.570, 3 Mo at 2.602, 1 Mo at 2.612, 1 Mo at 2.624, 4 Si at 2.630", "bader_charge_e": -0.07}, "neighbours_ang": "1 Si at 2.579, 4 Si at 2.623, 1 Mo at 2.637, 2 Mo at 2.657, 1 Mo at 2.661, 1 Mo at 2.675", "move_off_the_site_ang": 0.03, "bader_charge_e": 0.14, "segregation_on_the_coarser_mesh_eV": -0.035}}, {"height_ang": -10.15, "segregation_energy_eV": {"r2SCAN": -0.004}, "r2SCAN": {"without_the_guest": {"neighbours_ang": "1 Si at 2.575, 4 Mo at 2.605, 1 Mo at 2.622, 4 Si at 2.628", "bader_charge_e": -0.08}, "neighbours_ang": "1 Si at 2.583, 4 Si at 2.622, 1 Mo at 2.635, 2 Mo at 2.657, 2 Mo at 2.665", "move_off_the_site_ang": 0.03, "bader_charge_e": 0.14, "segregation_on_the_coarser_mesh_eV": -0.004}}, {"height_ang": -12.41, "role": "the reference", "stands_at_eV": 0.0, "r2SCAN": {"without_the_guest": {"neighbours_ang": "1 Si at 2.575, 4 Mo at 2.605, 1 Mo at 2.622, 4 Si at 2.628", "bader_charge_e": -0.08}, "neighbours_ang": "1 Si at 2.583, 4 Si at 2.622, 1 Mo at 2.635, 2 Mo at 2.657, 2 Mo at 2.665", "move_off_the_site_ang": 0.03, "bader_charge_e": 0.14}}], "relaxation_volume_at_the_reference_from_the_cell's_pressure_r2SCAN_ang3": 2.5, "clean_fault_r2SCAN": {"energy_mJ_per_m2": 323, "expansion_along_the_normal_ang": -0.08, "volume_for_each_site_ang3": 13.32}, "perfect_crystal_r2SCAN": {"space_group": "I4/mmm (139)", "unstrained_cell_to_which_the_indices_refer": {"a_ang": 3.202, "b_ang": 3.202, "c_ang": 7.818, "alpha": 90.0, "beta": 90.0, "gamma": 90.0}, "bulk_modulus_at_fixed_shape_and_sites_GPa": 222}, "structures_r2SCAN": {"about": "The atoms are those nearest the guest, in Å from it, with z along the fault's normal.", "cell_ang": [[9.035, 0.0, 0.0], [4.496, 7.837, 0.0], [-2.259, 0.0, 24.824]], "at_a_height_of_-1.11_ang": ["Ga 0.000 0.000 0.000", "Si -0.035 -1.293 2.226", "Si 2.235 -1.297 0.007", "Si 1.131 0.667 -2.245", "Mo -0.029 1.338 2.255", "Si -0.045 2.626 0.013", "Si -2.291 -1.289 -0.001", "Mo 2.272 1.333 0.008", "Mo -1.168 -0.656 -2.270", "Mo -0.010 -2.645 0.017", "Mo -2.321 1.337 0.009", "Si 2.248 0.009 2.212", "Si 1.090 -1.952 -2.231", "Si -2.257 0.009 2.213", "Si -1.173 1.954 -2.232", "Si 2.213 2.632 2.223", "Mo 3.370 -0.650 -2.243", "Mo 2.252 -2.603 2.232", "Si -1.126 -3.254 -2.240", "Mo -2.277 -2.600 2.224", "Mo 1.096 3.274 -2.236", "Si -3.399 0.667 -2.243", "Si -2.302 2.632 2.226", "Si 3.348 1.962 -2.242", "Si -0.037 -0.001 -4.507", "Si 4.511 0.008 0.009", "Si 2.249 3.917 0.008", "Si 2.260 -3.917 0.009", "Si -3.421 -1.958 -2.246", "Mo 1.109 -0.641 4.471"], "at_the_reference": ["Ga 0.000 0.000 0.000", "Si -2.235 -1.295 0.000", "Si 1.138 0.658 2.269", "Si 1.137 0.659 -2.269", "Si 0.002 2.622 0.000", "Si 2.275 -1.303 0.000", "Mo 2.280 1.320 0.000", "Mo -2.306 1.322 0.000", "Mo -0.001 -2.658 0.000", "Mo -1.156 -0.670 2.307", "Mo -1.156 -0.669 -2.306", "Si -1.155 1.935 2.253", "Si 1.104 -1.964 -2.253", "Si -1.155 1.936 -2.253", "Si 1.104 -1.965 2.253", "Si -1.117 -3.263 -2.264", "Si -3.387 0.655 2.264", "Si -3.387 0.655 -2.264", "Si -1.117 -3.264 2.264", "Mo 1.111 3.262 2.274", "Mo 3.382 -0.660 -2.274", "Mo 1.111 3.262 -2.274", "Mo 3.382 -0.660 2.274", "Si 3.365 1.948 2.263", "Si 2.232 3.907 0.000", "Si 4.499 -0.009 0.000", "Si 3.365 1.949 -2.262", "Si -0.023 -0.014 4.532", "Si -0.024 -0.013 -4.531", "Si -3.404 -1.971 -2.264"]}, "run_times": ["r²SCAN relaxation of the perfect crystal, in the DFT code (3 atoms): 56 s on 8 vCPUs (AMD EPYC).", "a search of a boundary's structures on the learned potential PET-MAD (33 atoms): 34 s on 16 vCPUs (Intel Xeon).", "r²SCAN relaxation of a fault, with single points of it and of the perfect crystal, in the DFT code (33 atoms): 749 s on 16 vCPUs (AMD EPYC).", "a search of a guest's sites and forms on the learned potential PET-MAD (132 atoms): 38 s on 16 vCPUs (AMD EPYC).", "r²SCAN runs of the wide cell without a guest, in the DFT code, 2 runs (132 atoms): 306 to 619 s each on 16 vCPUs (AMD EPYC, Intel Xeon).", "r²SCAN relaxation and single point of a guest at one site, in the DFT code, 5 runs (132 atoms): 583 to 2,026 s each on 16 vCPUs (AMD EPYC, Intel Xeon).", "PBEsol search for the perfect crystal's volume, in the DFT code (3 atoms): 12 s on 8 vCPUs (AMD EPYC).", "PBEsol single points on r²SCAN's structures, in the DFT code, 3 runs (132 atoms): 242 to 713 s each on 16 vCPUs (AMD EPYC, Intel Xeon).", "RPBE search for the perfect crystal's volume, in the DFT code (3 atoms): 15 s on 8 vCPUs (AMD EPYC).", "RPBE single points on r²SCAN's structures, in the DFT code, 3 runs (132 atoms): 259 to 1,137 s each on 16 vCPUs (AMD EPYC, Intel Xeon)."]}